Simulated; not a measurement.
{"subject": "A substitution in water: the Si–O bond of Si(OH)₃–OH, attacked in water by water, helped by HF, with 3 further water molecules", "context": "The molecule can be a dissolved product of etching. The etchant is met in dilute HF. Clusters and etchants are crossed systematically, so this needn't be a workable etch, and one step's rate isn't a film's etch rate.", "cluster_smiles": "O[Si:1](O)(O)[OH:2]", "etchant_smiles": "[OH2:3].F", "numbered_atoms": "1 is the centre, 2 leaves it, and 3 or an atom like it attacks. Protons on N, O, S and halogens are free to move, so the names are of the starting forms.", "total_charge": 0, "method": {"search": "A learned potential (OrbMol-v2), with a correction for the solvent that we fitted to DFT, searched at random for the complexes, intermediates and saddles, with protons passing directly or by way of the other molecules. It kept only paths on which the named etchant breaks the named bond, though a water may bind the centre too, and which leave the cluster's other bonds whole. So an attack by another of the molecules, on another bond or on a capping group may be faster. Most of that search ran on a quicker network that we taught to copy the potential, which then refined the lowest. All structures are closed shells, so no path by way of radicals, or of the solid's own electrons and holes, was searched.", "structures_and_vibrations": "B3LYP-D4 in PySCF, in a C-PCM continuum of water with SMD's radii (but at least 2 Å for metals), then converged the lowest candidates, followed each saddle downhill to both its ends by relaxations in short steps, and gave the vibrations, by differences of its forces. Its basis is def2-SVP on H to F, and def2-TZVP on heavier atoms without the main groups' f functions, with diffuse functions on N, chalcogens and halogens. Every structure, vibration and energy here is from DFT or beyond. ", "energies": "Final energies are single points by PySCF, in the def2-TZVPD basis with density fitting, in SMD's continuum of water at 25 °C, with SMD18's radii for Br and I and at least 2 Å for each metal. Elements past Kr have def2's scalar-relativistic core potentials, and there is no other relativity, no spin–orbit coupling and no counterpoise correction. The second continuum is C-PCM, with 1.2 times the van der Waals radii (1.32 Å for H, and at least 2.4 Å for metals) and no surface tensions. The values in a vacuum are on the same structures. There most ions with two or more negative charges don't bind their last electrons, which only the basis holds in. CCSD(T) is a composite estimate of its basis limit in a vacuum, with ωB97M-V's solvation energy added: Hartree–Fock in quadruple zeta, MP2's correlation extrapolated from triple and quadruple zeta (both by PySCF), and Psi4's DLPNO-CCSD(T) less its local MP2 in triple zeta, with its normal cut-offs, but for a tight one on pairs and looser ones on triples. The bases are jun-cc-pV(n+d)Z for H, B to F and Al to Cl, cc-pwCVnZ for the d block, and aug-cc-pwCVnZ less its highest diffuse shell for the heavier p block, with core potentials from Cu on. The d block's outer cores and the heavier p block's d shells are correlated, and other cores are frozen. On 14 small reactions of ours, the local approximation was 0.014 eV (0.6% of their mean size) from canonical CCSD(T) on average, and at most 0.04 eV (3%), and bound every complex a little too weakly.", "charges_and_bond_orders": "Charges, Wiberg's bond orders (both in intrinsic atomic orbitals) and frontier levels are ωB97M-V's in SMD. Atoms are numbered by their lines in that point's own structure, and angles are in degrees.", "free_energies": "A free energy adds to each method's energy the zero-point and thermal terms of a rigid rotor and harmonic oscillator, with Grimme's free-rotor entropy for soft modes, at 1 mol/L. Each state is the lowest arrangement that was found for it, with no symmetry number or entropy of conformers, so values are for one bond. Changes of conformer and of hydrogen bonds, the moves of protons away from an intermediate's centre or within the reactants' and products' complexes, and a metal's uptake of water are all taken to be fast.", "barriers_and_rates": "The barrier is the largest rise in free energy along the path, from the separate reactants, their complex, or any intermediate that is reached before that rise's top. B3LYP-D4, with estimated thermal terms, judges which minima off the path are so reached. But where such a minimum seemed deep enough to raise the barrier, and its way in lay within about 30 kJ/mol of that top, ωB97M-V at 25 °C settles it for all methods. Every method's barrier is along the path that is lowest by ωB97M-V, which needn't be its own lowest. Rates are Eyring's, with no tunnelling or recrossing. The continuum is that of pure water at 25 °C at every temperature, which is a rough stand-in for a hot or concentrated bath, and its own entropy is counted in the energy. Bringing molecules together costs a gas's entropy here, so a barrier from the separate reactants probably grows too fast with temperature, by roughly 15 kJ/mol in 100 K, and these rates give no reliable activation energy."}, "known_errors": "These calculations missed their check against measurements, in every method. On 31 measured rates of molecules in water, ωB97M-V's barriers are 13 kJ/mol (17%) off on average, which is over a hundredfold in rate. It orders 49 of 53 clearly different pairs of molecules' rates rightly, but its differences are about as far off as the measured ones are large. Against 19 etch rates of Si, Ge and their compounds, each taken as one site's barrier, it's 27 kJ/mol (30%) off, and orders only 16 of 21 clear pairs rightly, so it doesn't predict selectivities. Its 22 activation energies are 30 kJ/mol (51%) too low on average. No molecule tested an oxidation, fluoride's attack on Si, or any bond of Si or Ge but Si–O, and nothing tested HfO₂, ZrO₂, a low-k film or any III–V compound but AlN. For Si–O bonds, ωB97M-V's barriers are 13 kJ/mol (19%) too high on average for four methylsiloxanes with H₃O⁺ and OH⁻, but 30 (30%) too low against six etch rates of silica. Water's own path also runs in such a bath, so a barrier above water's doesn't mean that this etchant slows the step. In our own tests, three new searches in place of the one, with an earlier and less thorough way of following them up, moved 102 barriers by 4 kJ/mol (6%) on average, 13 of them by over 10, and by at most 26. Converging and vibrating the structures again in a triple-zeta basis on every atom moved 21 smaller cases' barriers by 1.2 kJ/mol (1.4%) on average, and by at most 4. The forces leave out the grid's response. Adding it, on a finer grid, moved 34 structures' free energies by 0.3 kJ/mol on average (0.4% of a typical barrier), and by at most 3.", "separate_reactants": {"about": "The zero of every level is the cluster alone at 1 mol/L, and the etchant together with its waters at 1 mol/L, each in the continuum.", "cluster": {"centre": "Si2", "centre's_charge": 1.97, "centre's_neighbours": [{"atoms": "Si2–O5", "group": "OH, which leaves", "length_ang": 1.635, "bond_order": 0.75, "charge": -0.92, "hydrogen_bonds_accepted": 0}, {"atoms": "Si2–O1", "group": "OH", "length_ang": 1.635, "bond_order": 0.75, "charge": -0.92, "hydrogen_bonds_accepted": 0, "angle_from_the_leaving_atom": 114}, {"atoms": "Si2–O3", "group": "OH", "length_ang": 1.635, "bond_order": 0.75, "charge": -0.92, "hydrogen_bonds_accepted": 0, "angle_from_the_leaving_atom": 101}, {"atoms": "Si2–O4", "group": "OH", "length_ang": 1.635, "bond_order": 0.75, "charge": -0.92, "hydrogen_bonds_accepted": 0, "angle_from_the_leaving_atom": 114}], "highest_filled_eV": -11.397, "lowest_empty_eV": 0.559}, "etchant_with_its_waters": {"molecules": "HF + 4 H₂O", "highest_filled_eV": -11.544, "imaginary_modes_counted_as_real_per_cm": ["13i"]}}, "mechanism": "associative: the centre takes a new group, and the bond breaks afterwards", "lowest_path_found": [{"point": "the reactants' complex", "molecules": "SiH₄O₄ + HF + 4 H₂O", "free_energy_at_25_C_kJ_per_mol": {"ωB97M-V": 19.8, "PBE0-D3(BJ)": 13.8, "r²SCAN-D4": 12.4, "LC-ωPBE-D3(BJ)": 21.8, "CCSD(T)": 22.9, "ωB97M-V in C-PCM": 19.2}, "energy_without_thermal_terms_by_ωB97M-V_kJ_per_mol": -45.2, "centre": "Si2", "centre's_charge": 1.95, "centre's_neighbours": [{"atoms": "Si2–O5", "group": "OH, which leaves", "length_ang": 1.635, "bond_order": 0.75, "charge": -0.92, "hydrogen_bonds_accepted": 0}, {"atoms": "Si2–O1", "group": "OH", "length_ang": 1.624, "bond_order": 0.77, "charge": -0.94, "hydrogen_bonds_accepted": 0, "angle_from_the_leaving_atom": 109}, {"atoms": "Si2–O3", "group": "OH", "length_ang": 1.658, "bond_order": 0.69, "charge": -0.89, "hydrogen_bonds_accepted": 1, "angle_from_the_leaving_atom": 112}, {"atoms": "Si2–O4", "group": "OH", "length_ang": 1.624, "bond_order": 0.78, "charge": -0.94, "hydrogen_bonds_accepted": 0, "angle_from_the_leaving_atom": 103}]}, {"point": "saddle 1", "what": "Between the two ends of its descents, Si2–O6 forms.", "unstable_mode_per_cm": "152i", "that_mode_mostly_changes": ["Si2–O6"], "free_energy_at_25_C_kJ_per_mol": {"ωB97M-V": 63.5, "PBE0-D3(BJ)": 67.6, "r²SCAN-D4": 61.8, "LC-ωPBE-D3(BJ)": 68.8, "CCSD(T)": 68.9, "ωB97M-V in C-PCM": 64.8}, "energy_without_thermal_terms_by_ωB97M-V_kJ_per_mol": -5.0, "centre": "Si2", "centre's_charge": 1.91, "centre's_neighbours": [{"atoms": "Si2–O5", "group": "OH, which leaves", "length_ang": 1.696, "bond_order": 0.64, "charge": -0.89, "hydrogen_bonds_accepted": 1}, {"atoms": "Si2–O1", "group": "OH", "length_ang": 1.652, "bond_order": 0.73, "charge": -0.91, "hydrogen_bonds_accepted": 0, "angle_from_the_leaving_atom": 102}, {"atoms": "Si2–O3", "group": "OH", "length_ang": 1.662, "bond_order": 0.69, "charge": -0.89, "hydrogen_bonds_accepted": 1, "angle_from_the_leaving_atom": 97}, {"atoms": "Si2–O4", "group": "OH", "length_ang": 1.646, "bond_order": 0.75, "charge": -0.91, "hydrogen_bonds_accepted": 0, "angle_from_the_leaving_atom": 98}, {"atoms": "Si2–O6", "group": "OH₂", "length_ang": 2.244, "bond_order": 0.23, "charge": -0.74, "hydrogen_bonds_accepted": 0, "angle_from_the_leaving_atom": 178}]}, {"point": "intermediate 1", "what": "an adduct", "molecules": "SiH₆O₅ + HF + 3 H₂O", "free_energy_at_25_C_kJ_per_mol": {"ωB97M-V": 62.6, "PBE0-D3(BJ)": 64.2, "r²SCAN-D4": 57.0, "LC-ωPBE-D3(BJ)": 65.2, "CCSD(T)": 68.3, "ωB97M-V in C-PCM": 65.2}, "energy_without_thermal_terms_by_ωB97M-V_kJ_per_mol": -9.2, "centre": "Si2", "centre's_charge": 1.89, "centre's_neighbours": [{"atoms": "Si2–O5", "group": "OH, which leaves", "length_ang": 1.662, "bond_order": 0.72, "charge": -0.92, "hydrogen_bonds_accepted": 0}, {"atoms": "Si2–O1", "group": "OH", "length_ang": 1.676, "bond_order": 0.68, "charge": -0.89, "hydrogen_bonds_accepted": 1, "angle_from_the_leaving_atom": 118}, {"atoms": "Si2–O3", "group": "OH", "length_ang": 1.663, "bond_order": 0.71, "charge": -0.92, "hydrogen_bonds_accepted": 0, "angle_from_the_leaving_atom": 120}, {"atoms": "Si2–O4", "group": "OH₂", "length_ang": 2.012, "bond_order": 0.33, "charge": -0.71, "hydrogen_bonds_accepted": 0, "angle_from_the_leaving_atom": 83}, {"atoms": "Si2–O10", "group": "OH", "length_ang": 1.718, "bond_order": 0.62, "charge": -0.9, "hydrogen_bonds_accepted": 1, "angle_from_the_leaving_atom": 99}]}, {"point": "saddle 2", "what": "Between the two ends of its descents, H15 moves from O6 to O9.", "unstable_mode_per_cm": "341i", "that_mode_mostly_changes": ["O6–H15", "O9–H15"], "free_energy_at_25_C_kJ_per_mol": {"ωB97M-V": 77.5, "PBE0-D3(BJ)": 72.7, "r²SCAN-D4": 64.1, "LC-ωPBE-D3(BJ)": 76.3, "CCSD(T)": 83.4, "ωB97M-V in C-PCM": 78.4}, "energy_without_thermal_terms_by_ωB97M-V_kJ_per_mol": 10.6, "note": "By ωB97M-V, with the thermal terms, it lies under a neighbouring minimum, and so is no barrier from that side.", "centre": "Si2", "centre's_charge": 1.88, "centre's_neighbours": [{"atoms": "Si2–O5", "group": "OH, which leaves", "length_ang": 1.686, "bond_order": 0.67, "charge": -0.88, "hydrogen_bonds_accepted": 1}, {"atoms": "Si2–O1", "group": "OH", "length_ang": 1.683, "bond_order": 0.67, "charge": -0.88, "hydrogen_bonds_accepted": 1, "angle_from_the_leaving_atom": 118}, {"atoms": "Si2–O3", "group": "OH", "length_ang": 1.797, "bond_order": 0.52, "charge": -0.84, "hydrogen_bonds_accepted": 1, "angle_from_the_leaving_atom": 91}, {"atoms": "Si2–O4", "group": "OH", "length_ang": 1.674, "bond_order": 0.71, "charge": -0.92, "hydrogen_bonds_accepted": 0, "angle_from_the_leaving_atom": 121}, {"atoms": "Si2–O6", "group": "OH", "length_ang": 1.814, "bond_order": 0.49, "charge": -0.8, "hydrogen_bonds_accepted": 1, "angle_from_the_leaving_atom": 89}], "other_changing_bonds": [{"atoms": "O6–H15", "length_ang": 1.277, "bond_order": 0.36}, {"atoms": "O9–H15", "length_ang": 1.15, "bond_order": 0.48}]}, {"point": "intermediate 2", "what": "an adduct", "molecules": "SiH₅O₅⁻ + HF + H₃O⁺ + 2 H₂O", "free_energy_at_25_C_kJ_per_mol": {"ωB97M-V": 83.1, "PBE0-D3(BJ)": 78.5, "r²SCAN-D4": 71.3, "LC-ωPBE-D3(BJ)": 81.9, "CCSD(T)": 88.5, "ωB97M-V in C-PCM": 85.7}, "energy_without_thermal_terms_by_ωB97M-V_kJ_per_mol": 9.9, "centre": "Si2", "centre's_charge": 1.88, "centre's_neighbours": [{"atoms": "Si2–O5", "group": "OH, which leaves", "length_ang": 1.792, "bond_order": 0.52, "charge": -0.84, "hydrogen_bonds_accepted": 1}, {"atoms": "Si2–O1", "group": "OH", "length_ang": 1.798, "bond_order": 0.52, "charge": -0.85, "hydrogen_bonds_accepted": 1, "angle_from_the_leaving_atom": 179}, {"atoms": "Si2–O3", "group": "OH", "length_ang": 1.691, "bond_order": 0.66, "charge": -0.88, "hydrogen_bonds_accepted": 1, "angle_from_the_leaving_atom": 90}, {"atoms": "Si2–O4", "group": "OH", "length_ang": 1.678, "bond_order": 0.71, "charge": -0.92, "hydrogen_bonds_accepted": 0, "angle_from_the_leaving_atom": 93}, {"atoms": "Si2–O9", "group": "OH", "length_ang": 1.689, "bond_order": 0.67, "charge": -0.88, "hydrogen_bonds_accepted": 1, "angle_from_the_leaving_atom": 88}]}, {"point": "saddle 3", "what": "Between the two ends of its descents, H11 moves from O8 to O5.", "unstable_mode_per_cm": "362i", "that_mode_mostly_changes": ["O5–H11", "O8–H11"], "free_energy_at_25_C_kJ_per_mol": {"ωB97M-V": 77.0, "PBE0-D3(BJ)": 72.6, "r²SCAN-D4": 65.2, "LC-ωPBE-D3(BJ)": 75.6, "CCSD(T)": 82.1, "ωB97M-V in C-PCM": 78.8}, "energy_without_thermal_terms_by_ωB97M-V_kJ_per_mol": 9.5, "note": "By ωB97M-V, with the thermal terms, it lies under a neighbouring minimum, and so is no barrier from that side.", "centre": "Si2", "centre's_charge": 1.88, "centre's_neighbours": [{"atoms": "Si2–O5", "group": "OH, which leaves", "length_ang": 1.818, "bond_order": 0.49, "charge": -0.8, "hydrogen_bonds_accepted": 1}, {"atoms": "Si2–O1", "group": "OH", "length_ang": 1.691, "bond_order": 0.67, "charge": -0.89, "hydrogen_bonds_accepted": 1, "angle_from_the_leaving_atom": 89}, {"atoms": "Si2–O3", "group": "OH", "length_ang": 1.786, "bond_order": 0.53, "charge": -0.85, "hydrogen_bonds_accepted": 1, "angle_from_the_leaving_atom": 177}, {"atoms": "Si2–O4", "group": "OH", "length_ang": 1.674, "bond_order": 0.71, "charge": -0.92, "hydrogen_bonds_accepted": 0, "angle_from_the_leaving_atom": 92}, {"atoms": "Si2–O9", "group": "OH", "length_ang": 1.682, "bond_order": 0.67, "charge": -0.88, "hydrogen_bonds_accepted": 1, "angle_from_the_leaving_atom": 87}], "other_changing_bonds": [{"atoms": "O5–H11", "length_ang": 1.273, "bond_order": 0.36}, {"atoms": "O8–H11", "length_ang": 1.154, "bond_order": 0.48}]}, {"point": "intermediate 3", "what": "an adduct", "molecules": "SiH₆O₅ + HF + 3 H₂O", "free_energy_at_25_C_kJ_per_mol": {"ωB97M-V": 62.3, "PBE0-D3(BJ)": 63.9, "r²SCAN-D4": 56.8, "LC-ωPBE-D3(BJ)": 65.0, "CCSD(T)": 68.0, "ωB97M-V in C-PCM": 64.8}, "energy_without_thermal_terms_by_ωB97M-V_kJ_per_mol": -9.0, "centre": "Si2", "centre's_charge": 1.89, "centre's_neighbours": [{"atoms": "Si2–O5", "group": "OH₂, which leaves", "length_ang": 2.017, "bond_order": 0.32, "charge": -0.71, "hydrogen_bonds_accepted": 0}, {"atoms": "Si2–O1", "group": "OH", "length_ang": 1.662, "bond_order": 0.71, "charge": -0.92, "hydrogen_bonds_accepted": 0, "angle_from_the_leaving_atom": 84}, {"atoms": "Si2–O3", "group": "OH", "length_ang": 1.676, "bond_order": 0.68, "charge": -0.88, "hydrogen_bonds_accepted": 1, "angle_from_the_leaving_atom": 85}, {"atoms": "Si2–O4", "group": "OH", "length_ang": 1.662, "bond_order": 0.72, "charge": -0.92, "hydrogen_bonds_accepted": 0, "angle_from_the_leaving_atom": 83}, {"atoms": "Si2–O6", "group": "OH", "length_ang": 1.718, "bond_order": 0.62, "charge": -0.9, "hydrogen_bonds_accepted": 1, "angle_from_the_leaving_atom": 178}]}, {"point": "saddle 4", "what": "Between the two ends of its descents, Si2–O5 breaks and H22 moves from F7 to O10.", "unstable_mode_per_cm": "154i", "that_mode_mostly_changes": ["Si2–O5"], "free_energy_at_25_C_kJ_per_mol": {"ωB97M-V": 61.9, "PBE0-D3(BJ)": 65.4, "r²SCAN-D4": 59.0, "LC-ωPBE-D3(BJ)": 66.8, "CCSD(T)": 67.8, "ωB97M-V in C-PCM": 62.9}, "energy_without_thermal_terms_by_ωB97M-V_kJ_per_mol": -5.9, "note": "By ωB97M-V, with the thermal terms, it lies under a neighbouring minimum, and so is no barrier from that side.", "centre": "Si2", "centre's_charge": 1.91, "centre's_neighbours": [{"atoms": "Si2–O5", "group": "OH₂, which leaves", "length_ang": 2.247, "bond_order": 0.22, "charge": -0.74, "hydrogen_bonds_accepted": 0}, {"atoms": "Si2–O1", "group": "OH", "length_ang": 1.651, "bond_order": 0.73, "charge": -0.91, "hydrogen_bonds_accepted": 0, "angle_from_the_leaving_atom": 81}, {"atoms": "Si2–O3", "group": "OH", "length_ang": 1.662, "bond_order": 0.7, "charge": -0.88, "hydrogen_bonds_accepted": 1, "angle_from_the_leaving_atom": 81}, {"atoms": "Si2–O4", "group": "OH", "length_ang": 1.651, "bond_order": 0.74, "charge": -0.91, "hydrogen_bonds_accepted": 0, "angle_from_the_leaving_atom": 79}, {"atoms": "Si2–O6", "group": "OH", "length_ang": 1.691, "bond_order": 0.65, "charge": -0.9, "hydrogen_bonds_accepted": 1, "angle_from_the_leaving_atom": 177}], "other_changing_bonds": [{"atoms": "F7–H22", "length_ang": 1.051, "bond_order": 0.5}, {"atoms": "O10–H22", "length_ang": 1.335, "bond_order": 0.32}]}, {"point": "the products' complex", "molecules": "SiH₄O₄ + HF + 4 H₂O", "free_energy_at_25_C_kJ_per_mol": {"ωB97M-V": 18.9, "PBE0-D3(BJ)": 15.9, "r²SCAN-D4": 14.1, "LC-ωPBE-D3(BJ)": 21.9, "CCSD(T)": 20.3, "ωB97M-V in C-PCM": 22.0}, "energy_without_thermal_terms_by_ωB97M-V_kJ_per_mol": -44.2, "centre": "Si2", "centre's_charge": 1.94, "centre's_neighbours": [{"atoms": "Si2–O5", "group": "OH₂, which leaves", "length_ang": 3.686, "bond_order": 0, "charge": -0.79, "hydrogen_bonds_accepted": 1}, {"atoms": "Si2–O1", "group": "OH", "length_ang": 1.627, "bond_order": 0.77, "charge": -0.95, "hydrogen_bonds_accepted": 0}, {"atoms": "Si2–O3", "group": "OH", "length_ang": 1.629, "bond_order": 0.77, "charge": -0.94, "hydrogen_bonds_accepted": 0}, {"atoms": "Si2–O4", "group": "OH", "length_ang": 1.64, "bond_order": 0.74, "charge": -0.92, "hydrogen_bonds_accepted": 0}, {"atoms": "Si2–O10", "group": "OH", "length_ang": 1.648, "bond_order": 0.71, "charge": -0.91, "hydrogen_bonds_accepted": 1}]}], "barrier": {"at_25_C_kJ_per_mol": {"ωB97M-V": 83.1, "PBE0-D3(BJ)": 78.5, "r²SCAN-D4": 71.3, "LC-ωPBE-D3(BJ)": 81.9, "CCSD(T)": 88.5, "ωB97M-V in C-PCM": 85.7}, "range_over_the_methods_kJ_per_mol": 17.2, "that_range_as_percent_of_ωB97M-V's_barrier": 21, "by_ωB97M-V_it_runs": "from the separate reactants to intermediate 2", "its_parts_by_ωB97M-V_kJ_per_mol": {"energy_in_a_vacuum": -3.7, "the_continuum": 13.6, "zero_point_energy": 15.7, "thermal_enthalpy": -5.1, "minus_T_times_entropy": 62.5}, "the_same_rise_by_the_structures'_B3LYP-D4_kJ_per_mol": 82.0}, "rates": [{"celsius": 25, "barrier_by_ωB97M-V_kJ_per_mol": 83.1, "log10_of_the_rate_per_second_with_1_mol_per_L_of_etchant": {"ωB97M-V": -1.8, "PBE0-D3(BJ)": -1.0, "r²SCAN-D4": 0.3, "LC-ωPBE-D3(BJ)": -1.6, "CCSD(T)": -2.7, "ωB97M-V in C-PCM": -2.2}, "log10_of_the_dilute_rate_constant_from_the_separate_reactants_by_ωB97M-V_L_per_mol_s": -1.8}, {"celsius": 80, "barrier_by_ωB97M-V_kJ_per_mol": 94.8, "log10_of_the_rate_per_second_with_1_mol_per_L_of_etchant": {"ωB97M-V": -1.2, "PBE0-D3(BJ)": -0.5, "r²SCAN-D4": 0.6, "LC-ωPBE-D3(BJ)": -1.0, "CCSD(T)": -2.0, "ωB97M-V in C-PCM": -1.6}}], "another_path": {"mechanism": "associative: the centre takes a new group, and the bond breaks afterwards", "points": ["the reactants' complex", {"point": "saddle 5", "what": "Between the two ends of its descents, Si2–O6 forms, H16 moves from F7 to O8 and H18 moves from O8 to O5.", "unstable_mode_per_cm": "589i", "that_mode_mostly_changes": ["O8–H18", "O5–H18"], "free_energy_at_25_C_kJ_per_mol": {"ωB97M-V": 80.1, "PBE0-D3(BJ)": 78.1, "r²SCAN-D4": 66.8, "LC-ωPBE-D3(BJ)": 79.5, "CCSD(T)": 90.7, "ωB97M-V in C-PCM": 86.2}, "energy_without_thermal_terms_by_ωB97M-V_kJ_per_mol": 15.7, "note": "By ωB97M-V, with the thermal terms, it lies under a neighbouring minimum, and so is no barrier from that side.", "centre": "Si2", "centre's_charge": 1.89, "centre's_neighbours": [{"atoms": "Si2–O5", "group": "OH₂, which leaves", "length_ang": 1.801, "bond_order": 0.5, "charge": -0.78, "hydrogen_bonds_accepted": 0}, {"atoms": "Si2–O1", "group": "OH", "length_ang": 1.654, "bond_order": 0.73, "charge": -0.92, "hydrogen_bonds_accepted": 0, "angle_from_the_leaving_atom": 91}, {"atoms": "Si2–O3", "group": "OH", "length_ang": 1.638, "bond_order": 0.74, "charge": -0.95, "hydrogen_bonds_accepted": 0, "angle_from_the_leaving_atom": 95}, {"atoms": "Si2–O4", "group": "OH", "length_ang": 1.663, "bond_order": 0.72, "charge": -0.92, "hydrogen_bonds_accepted": 0, "angle_from_the_leaving_atom": 95}, {"atoms": "Si2–O6", "group": "OH₂", "length_ang": 1.965, "bond_order": 0.36, "charge": -0.71, "hydrogen_bonds_accepted": 0, "angle_from_the_leaving_atom": 179}], "other_changing_bonds": [{"atoms": "O5–H18", "length_ang": 1.207, "bond_order": 0.42}, {"atoms": "F7–H16", "length_ang": 1.415, "bond_order": 0.21}, {"atoms": "O8–H16", "length_ang": 1.041, "bond_order": 0.63}, {"atoms": "O8–H18", "length_ang": 1.208, "bond_order": 0.42}]}, {"point": "intermediate 4", "what": "an adduct", "molecules": "SiH₇O₅⁺ + F⁻ + 3 H₂O", "free_energy_at_25_C_kJ_per_mol": {"ωB97M-V": 82.2, "PBE0-D3(BJ)": 82.0, "r²SCAN-D4": 72.5, "LC-ωPBE-D3(BJ)": 83.1, "CCSD(T)": 91.7, "ωB97M-V in C-PCM": 88.6}, "energy_without_thermal_terms_by_ωB97M-V_kJ_per_mol": 10.4, "centre": "Si2", "centre's_charge": 1.9, "centre's_neighbours": [{"atoms": "Si2–O5", "group": "OH₂, which leaves", "length_ang": 1.954, "bond_order": 0.38, "charge": -0.71, "hydrogen_bonds_accepted": 0}, {"atoms": "Si2–O1", "group": "OH", "length_ang": 1.647, "bond_order": 0.74, "charge": -0.91, "hydrogen_bonds_accepted": 0, "angle_from_the_leaving_atom": 89}, {"atoms": "Si2–O3", "group": "OH", "length_ang": 1.626, "bond_order": 0.77, "charge": -0.96, "hydrogen_bonds_accepted": 0, "angle_from_the_leaving_atom": 91}, {"atoms": "Si2–O4", "group": "OH", "length_ang": 1.654, "bond_order": 0.73, "charge": -0.91, "hydrogen_bonds_accepted": 0, "angle_from_the_leaving_atom": 91}, {"atoms": "Si2–O6", "group": "OH₂", "length_ang": 1.853, "bond_order": 0.42, "charge": -0.7, "hydrogen_bonds_accepted": 0, "angle_from_the_leaving_atom": 177}]}, {"point": "saddle 6", "what": "Between the two ends of its descents, Si2–O5 breaks, H20 moves from O6 to O9 and H21 moves from O9 to O10.", "unstable_mode_per_cm": "188i", "that_mode_mostly_changes": ["Si2–O5", "O9–H20"], "free_energy_at_25_C_kJ_per_mol": {"ωB97M-V": 84.0, "PBE0-D3(BJ)": 83.2, "r²SCAN-D4": 73.3, "LC-ωPBE-D3(BJ)": 85.6, "CCSD(T)": 95.5, "ωB97M-V in C-PCM": 90.2}, "energy_without_thermal_terms_by_ωB97M-V_kJ_per_mol": 17.0, "centre": "Si2", "centre's_charge": 1.91, "centre's_neighbours": [{"atoms": "Si2–O5", "group": "OH₂, which leaves", "length_ang": 2.239, "bond_order": 0.24, "charge": -0.74, "hydrogen_bonds_accepted": 0}, {"atoms": "Si2–O1", "group": "OH", "length_ang": 1.637, "bond_order": 0.76, "charge": -0.91, "hydrogen_bonds_accepted": 0, "angle_from_the_leaving_atom": 84}, {"atoms": "Si2–O3", "group": "OH", "length_ang": 1.615, "bond_order": 0.79, "charge": -0.96, "hydrogen_bonds_accepted": 0, "angle_from_the_leaving_atom": 86}, {"atoms": "Si2–O4", "group": "OH", "length_ang": 1.643, "bond_order": 0.75, "charge": -0.91, "hydrogen_bonds_accepted": 0, "angle_from_the_leaving_atom": 86}, {"atoms": "Si2–O6", "group": "OH₂", "length_ang": 1.779, "bond_order": 0.48, "charge": -0.73, "hydrogen_bonds_accepted": 0, "angle_from_the_leaving_atom": 177}], "other_changing_bonds": [{"atoms": "O6–H20", "length_ang": 1.098, "bond_order": 0.53}, {"atoms": "O9–H20", "length_ang": 1.353, "bond_order": 0.3}]}, "the products' complex"], "barrier_at_25_C_kJ_per_mol": {"ωB97M-V": 84.0, "PBE0-D3(BJ)": 83.2, "r²SCAN-D4": 73.3, "LC-ωPBE-D3(BJ)": 85.6, "CCSD(T)": 95.5, "ωB97M-V in C-PCM": 90.2}}, "other_saddles_or_held_points": {"about": "These are the structures' own B3LYP-D4 energies, with no thermal terms, above the reactants' complex. None is on the paths above.", "list": [{"between": ["the reactants' complex", "intermediate 3"], "is_a_saddle": true, "energy_kJ_per_mol": 72.3, "changing_bonds_ang": ["Si–O 1.96", "O–H 1.46", "F–H 1.26", "O–H 1.05", "O–H 1.11"]}, {"between": ["intermediate 3", "intermediate 1"], "is_a_saddle": true, "energy_kJ_per_mol": 75.5, "changing_bonds_ang": ["O–H 1.50", "O–H 1.28", "F–H 1.14", "O–H 1.04", "O–H 1.15", "O–H 1.22"]}, {"between": ["the reactants' complex", "intermediate 2"], "is_a_saddle": true, "energy_kJ_per_mol": 78.8, "changing_bonds_ang": ["Si–O 1.98", "O–H 1.21", "O–H 1.22"]}]}, "starts_in_the_search": 8932, "series": ["Si–OH, with OH or OSiH₃ on the centre, in which what changes is the number of OSiH₃ groups on the centre", "Si–OH, with OH or F on the centre, in which what changes is the number of F groups on the centre", "Si(OH)₃ bound to a precursor's leftover group, in which what changes is the group that leaves", "Si–OH, with OH or CH₃ on the centre, in which what changes is the number of CH₃ groups on the centre", "Si(OH)₃–OH with each etchant"], "structures_ang": {"the separate cluster": ["O -0.570 -1.533 0.011", "Si 0.000 -0.001 0.001", "O -1.111 1.107 -0.460", "O 1.263 -0.134 -1.029", "O 0.416 0.558 1.480", "H -1.345 -1.737 0.555", "H -1.536 1.007 -1.324", "H 1.793 0.654 -1.218", "H 1.091 0.079 1.984"], "the reactants' complex": ["O -1.376 -0.831 -1.548", "Si -0.524 -1.956 -0.743", "O 1.056 -1.720 -1.188", "O -0.688 -1.934 0.873", "O -1.067 -3.441 -1.158", "O -0.668 1.758 -1.220", "F 2.507 1.110 1.236", "O 1.887 0.908 -1.057", "O 0.193 0.195 2.281", "O -1.454 2.185 1.315", "H -1.139 0.130 -1.473", "H 1.732 -2.284 -0.781", "H -0.345 -1.163 1.395", "H 1.693 -0.052 -1.186", "H -1.007 2.001 -0.315", "H -0.986 2.440 -1.831", "H 0.252 0.051 3.238", "H 2.247 1.033 0.216", "H 0.999 1.343 -1.159", "H 1.086 0.502 1.999", "H -1.097 -3.681 -2.096", "H -2.379 1.930 1.453", "H -0.923 1.475 1.749"], "saddle 1": ["O -1.151 -0.806 -0.634", "Si -0.075 0.183 -1.404", "O 0.809 1.192 -0.422", "O -0.444 0.673 -2.931", "O 1.185 -0.885 -1.784", "O -1.694 1.640 -0.861", "F 0.921 -1.874 2.249", "O 2.251 -2.257 0.262", "O -2.398 1.315 1.717", "O 0.222 0.832 2.304", "H -0.851 -1.722 -0.539", "H 1.767 1.049 -0.478", "H -1.231 1.228 -3.030", "H 1.070 -1.443 -2.568", "H -1.392 2.561 -0.906", "H 1.483 -2.020 1.412", "H 3.161 -1.942 0.390", "H 1.895 -1.754 -0.521", "H 0.480 1.040 1.380", "H -2.007 1.515 0.079", "H -2.940 0.522 1.846", "H 0.433 -0.119 2.390", "H -1.495 1.071 2.048"], "intermediate 1": ["O 1.203 -0.692 0.648", "Si 1.127 0.841 -0.026", "O -0.348 1.427 -0.521", "O 0.514 1.414 1.804", "O 2.368 1.899 0.297", "O -0.216 -1.263 -2.913", "F -2.684 -1.292 0.548", "O -0.755 -2.255 -0.462", "O -1.885 0.543 2.383", "O 1.597 0.330 -1.597", "H 1.132 -0.748 1.613", "H -0.517 1.312 -1.468", "H 0.537 2.374 1.945", "H 2.976 2.031 -0.445", "H -0.417 1.102 2.044", "H -0.676 -1.964 -1.412", "H -0.906 -0.700 -3.297", "H 2.428 -0.164 -1.647", "H 0.005 -1.801 -0.018", "H -1.838 -1.721 0.079", "H -2.184 -0.133 1.732", "H -1.909 0.097 3.244", "H 0.448 -0.636 -2.530"], "saddle 2": ["O 0.743 -1.194 -0.703", "Si -0.854 -0.811 -0.330", "O -1.342 -0.906 -2.057", "O -1.956 -2.019 0.027", "O -1.298 0.814 -0.271", "O -0.324 -0.707 1.402", "F -2.456 0.949 -3.060", "O 0.462 2.724 0.617", "O 1.515 0.759 2.001", "O 3.152 -0.448 0.340", "H 0.876 -1.316 -1.655", "H -1.680 -1.770 -2.336", "H -1.914 -2.368 0.929", "H -1.750 1.163 -1.056", "H 0.645 0.052 1.744", "H -1.045 -0.509 2.020", "H -1.992 0.106 -2.682", "H -0.008 3.399 1.131", "H -0.238 2.109 0.284", "H 1.236 1.615 1.549", "H 2.279 0.385 1.463", "H 3.619 -1.211 0.714", "H 2.331 -0.816 -0.072"], "intermediate 2": ["O -0.002 -2.439 -0.998", "Si -0.031 -1.251 0.351", "O -1.485 -0.637 -0.256", "O -0.010 -2.539 1.428", "O -0.076 -0.043 1.675", "O 2.110 2.086 -0.323", "F 0.178 -1.875 -3.336", "O -0.033 2.362 1.096", "O 1.415 -0.539 -0.151", "O -1.981 2.020 -0.576", "H -0.040 1.323 1.396", "H -1.842 -1.147 -0.999", "H 0.084 -2.289 2.357", "H -0.832 -0.153 2.271", "H 1.967 1.106 -0.269", "H 2.939 2.256 0.151", "H 0.480 -3.256 -0.806", "H 0.820 2.429 0.546", "H -0.808 2.399 0.439", "H 0.107 -2.115 -2.346", "H 1.799 -0.975 -0.926", "H -1.898 1.035 -0.485", "H -2.863 2.240 -0.238"], "saddle 3": ["O -1.476 -0.663 -0.271", "Si -0.006 -1.255 0.318", "O 0.170 -2.414 -1.031", "O -0.029 -2.538 1.393", "O -0.089 -0.043 1.669", "O 2.241 2.113 -0.155", "F 0.145 -1.835 -3.379", "O -0.031 2.326 1.143", "O 1.414 -0.487 -0.157", "O -1.894 2.013 -0.680", "H -0.049 1.205 1.418", "H -0.240 -3.278 -0.884", "H -0.060 -2.304 2.331", "H -0.854 -0.160 2.254", "H 3.033 2.227 0.392", "H 2.056 1.141 -0.155", "H -1.798 -1.140 -1.050", "H 0.846 2.430 0.661", "H -0.753 2.388 0.444", "H 0.148 -2.081 -2.394", "H 1.860 -0.930 -0.893", "H -1.837 1.031 -0.558", "H -2.796 2.255 -0.417"], "intermediate 3": ["O -0.932 -1.026 -0.714", "Si -0.243 0.351 -1.340", "O 0.861 1.199 -0.408", "O -0.213 0.581 -2.986", "O 1.316 -0.862 -1.747", "O -1.576 1.357 -0.939", "F 0.832 -1.366 2.568", "O 2.030 -2.303 0.321", "O -2.398 1.253 1.682", "O 0.223 0.911 2.238", "H -1.808 -0.886 -0.326", "H 1.795 0.973 -0.526", "H -0.939 1.126 -3.322", "H 1.166 -1.457 -2.500", "H -1.453 2.303 -1.104", "H 1.610 -1.968 1.146", "H 2.985 -2.260 0.485", "H 1.602 -1.440 -0.969", "H 0.531 1.114 1.319", "H -2.204 1.286 0.711", "H -2.957 0.470 1.802", "H 0.542 -0.357 2.434", "H -0.768 1.002 2.175"], "saddle 4": ["O -0.886 -0.991 -0.739", "Si -0.317 0.439 -1.338", "O 0.824 1.252 -0.445", "O -0.212 0.604 -2.977", "O 1.466 -0.858 -1.772", "O -1.658 1.390 -0.940", "F 0.848 -1.333 2.586", "O 1.990 -2.414 0.354", "O -2.407 1.255 1.733", "O 0.232 0.945 2.233", "H -1.758 -0.928 -0.321", "H 1.747 1.001 -0.600", "H -0.939 1.101 -3.381", "H 1.320 -1.431 -2.541", "H -1.589 2.340 -1.118", "H 1.596 -2.026 1.168", "H 2.937 -2.489 0.543", "H 1.675 -1.467 -1.009", "H 0.533 1.153 1.315", "H -2.259 1.299 0.758", "H -2.947 0.462 1.872", "H 0.561 -0.333 2.438", "H -0.759 1.029 2.181"], "the products' complex": ["O 2.060 0.171 0.044", "Si 1.225 -0.545 -1.155", "O 1.056 -2.152 -0.952", "O 2.113 -0.318 -2.515", "O 0.787 2.149 1.323", "O -0.472 2.808 -1.119", "F -1.299 0.839 2.589", "O -1.886 -0.684 0.832", "O -0.507 -3.038 1.136", "O -0.287 0.099 -1.270", "H 1.614 0.898 0.564", "H 0.516 -2.493 -0.199", "H 1.843 -0.779 -3.323", "H 0.327 2.528 0.544", "H 0.031 3.323 -1.771", "H -1.367 3.183 -1.132", "H 0.071 1.732 1.848", "H -1.557 0.167 1.839", "H -1.488 -1.568 1.021", "H -0.035 -3.154 1.976", "H -0.968 -3.880 0.984", "H -0.374 1.087 -1.289", "H -1.405 -0.374 0.025"], "saddle 5": ["O -1.205 0.313 -2.764", "Si -0.660 0.052 -1.223", "O 0.713 0.780 -0.709", "O -1.660 -0.706 -0.131", "O 0.169 -1.455 -1.754", "O -1.564 1.712 -0.686", "F 2.309 -0.505 0.917", "O 1.850 -2.520 -0.389", "O -0.776 2.420 1.677", "O 0.584 0.316 2.716", "H -1.725 1.114 -2.918", "H 1.366 0.281 -0.150", "H -1.533 -1.663 -0.055", "H -0.360 -2.097 -2.254", "H -2.535 1.684 -0.682", "H 2.134 -1.722 0.215", "H 2.621 -2.759 -0.930", "H 1.008 -2.028 -1.102", "H 1.065 0.528 3.530", "H -1.282 2.010 0.249", "H -1.515 2.598 2.278", "H 1.274 -0.011 2.079", "H -0.278 1.660 2.086"], "intermediate 4": ["O -1.495 0.332 -2.618", "Si -0.787 0.111 -1.147", "O 0.655 0.792 -0.830", "O -1.561 -0.770 0.019", "O 0.092 -1.492 -1.835", "O -1.669 1.637 -0.572", "F 2.175 -0.240 0.925", "O 1.998 -2.407 -0.395", "O -1.072 2.325 1.789", "O 0.500 0.403 2.792", "H -1.255 -0.284 -3.325", "H 1.284 0.377 -0.162", "H -1.336 -1.709 0.086", "H -0.469 -2.238 -2.109", "H -2.635 1.658 -0.669", "H 2.167 -1.599 0.181", "H 2.813 -2.548 -0.901", "H 0.874 -1.890 -1.291", "H 1.000 0.662 3.580", "H -1.436 1.942 0.395", "H -0.458 1.641 2.185", "H 1.186 0.141 2.113", "H -0.571 3.156 1.788"], "saddle 6": ["O -1.529 0.384 -2.584", "Si -0.849 0.208 -1.106", "O 0.640 0.786 -0.864", "O -1.489 -0.850 -0.024", "O 0.152 -1.572 -2.024", "O -1.713 1.616 -0.445", "F 2.069 -0.242 0.931", "O 1.999 -2.477 -0.346", "O -1.036 2.391 1.780", "O 0.465 0.489 2.814", "H -1.261 -0.240 -3.274", "H 1.239 0.373 -0.159", "H -1.209 -1.774 -0.082", "H -0.410 -2.323 -2.275", "H -2.682 1.641 -0.515", "H 2.108 -1.645 0.200", "H 2.865 -2.641 -0.747", "H 0.876 -1.956 -1.443", "H 0.990 0.762 3.581", "H -1.415 1.979 0.548", "H -0.435 1.698 2.201", "H 1.128 0.189 2.126", "H -0.505 3.200 1.706"]}, "run_times": ["search by a learned potential (OrbMol-v2) plus a model of solvation, 2 runs (14 to 23 atoms): 386 to 1,116 s each on 16 vCPUs (AMD EPYC).", "convergence of saddles, with the descents to their ends, by B3LYP-D4 in C-PCM water, in PySCF, 9 runs (23 atoms): 261 to 532 s each on 8 vCPUs (AMD EPYC, Intel Xeon).", "relaxation of the lowest candidates by B3LYP-D4 in C-PCM water, in PySCF, 7 runs (23 atoms): 197 to 476 s each on 8 vCPUs (AMD EPYC).", "vibrations by B3LYP-D4 in C-PCM water, in PySCF, 13 runs (23 atoms): 422 to 601 s each on 16 vCPUs (AMD EPYC, Intel Xeon).", "def2-TZVPD single points in PySCF, in four functionals in SMD water, and in ωB97M-V also in C-PCM and a vacuum, 18 runs (3 to 23 atoms): 18 to 732 s each on 4 vCPUs (AMD EPYC, Intel Xeon).", "search by a learned potential (OrbMol-v2) plus a model of solvation, 2 runs (3 to 9 atoms): 10 to 208 s each on 4 vCPUs (AMD EPYC).", "relaxation of the lowest candidates by B3LYP-D4 in C-PCM water, in PySCF, 3 runs (3 to 14 atoms): 17 to 144 s each on 4 vCPUs (AMD EPYC).", "vibrations by B3LYP-D4 in C-PCM water, in PySCF, 3 runs (3 to 14 atoms): 7 to 233 s each on 4 vCPUs (AMD EPYC)."]}